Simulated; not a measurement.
{"formula": "CaGe2P2", "space_group": "P4_2mc", "property": "Bader charges", "method": {"name": "r²SCAN, with Bader's analysis of the density", "program": "our DFT code", "known_error": "In our tests on over 100 crystals, our DFT code's and VASP's mean charges of an element differed by 0.01 e in the median, and by about 0.3 e at most, in perchlorates, where our DFT code's match a calculation with all the electrons."}, "notes": ["A Bader charge is not an oxidation state: in a salt it's usually smaller, and in an alloy it also counts how the atoms share the space.", "Our own script averages the atoms' charges, and gives any maximum of the density on a bond between two like atoms of a non-metal or metalloid to those atoms."], "caution": "The crystal's structure or ground state is in some doubt; see the notes after the results.", "values": {"mean_charges_e": {"Ca": 1.51, "Ge": 0.33, "P": -1.09}, "mean_basin_volumes_Å3": {"Ca": 15.5, "Ge": 18.9, "P": 29.2}}, "structure": {"cell": {"a": 7.413, "c": 8.139}, "sites": [["Ca", "2a", 0, 0, 0], ["Ca", "2c", 0, 0.5, 0.0409], ["Ge", "4e", 0.165, 0.5, 0.6284], ["Ge", "4e", 0.3284, 0.5, 0.3721], ["P", "8f", 0.2263, 0.2361, 0.7673]], "relaxed_in": "r²SCAN", "starting_structure": "a guess, made by putting other elements into another crystal's structure, and relaxing or resizing it with learned potentials"}, "ground_state": {"method": "r²SCAN", "program": "our DFT code", "energy_above_hull_meV_per_atom": 94, "magnetic_order": "none"}, "notes_on_the_results": {"notes": ["The remaining notes are on the crystal's structure and ground state.", "In r²SCAN, a gap as narrow as this crystal's is often half the real one, or less."]}, "run_times": {"this_property": ["Our DFT code, r²SCAN single point with Bader charges (20 atoms, 5×5×5 k-mesh): 84 s on 4 vCPUs (Intel Xeon)."]}}